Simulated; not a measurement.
{"series": "Pairs of Na on a site of Mg with a defect on a site of Mg in rock-salt MgO, at the charge 0", "what_changes": "the partner", "about": "These values are gathered from the members' own records, and the series may have further members that aren't given here. A pair of members is compared in the methods that have both. The methods disagree on it if two put it in opposite orders, each by more than any stated margin, and it's otherwise too close to tell if one is within that margin. Signs are counted likewise. A percentage is null where the mean size is within the margin. Agreement between methods doesn't show that they're right.", "quantities": [{"quantity": "the relaxation volume, in Å³", "methods_and_checks": ["Plane-wave PAW DFT, from supercells' stresses, with each method on its own lattice. Against measurements, and as a share of their mean size, HSE06 missed the volumes of 12 dopants in Si, Ge, GaAs and diamond by 20% on average, the pressure shifts of 16 levels in Si, Ge, GaAs and InP by 19%, and the traceless dipoles of 6 defects in Si and diamond by 26%, with every clear sign right. Most of those levels' shifts are largely the band's own. No other host was checked, and so no oxide or nitride."], "members": [{"member": "Al on a site of Mg", "HSE06": 0.6, "DD-r²SCAN": 0.4, "r²SCAN": 0.5}, {"member": "B on a site of Mg", "HSE06": 6.6, "DD-r²SCAN": 5.9, "r²SCAN": 6.1}, {"member": "Ga on a site of Mg", "HSE06": 3.4, "DD-r²SCAN": 3.0, "r²SCAN": 3.3}, {"member": "Li on a site of Mg", "HSE06": 6.4, "DD-r²SCAN": 6.5, "HSEsol": 5.8}, {"member": "Na on a site of Mg", "HSE06": 11.7, "DD-r²SCAN": 11.5, "HSEsol": 11.0}, {"member": "Sc on a site of Mg", "HSE06": 8.4, "DD-r²SCAN": 8.4, "r²SCAN": 8.3}, {"member": "Ti on a site of Mg", "HSE06": 6.0, "DD-r²SCAN": 6.1, "r²SCAN": 5.9}, {"member": "a vacancy of Mg", "HSE06": 7.6, "DD-r²SCAN": 7.8, "r²SCAN": 5.7}], "agreement": {"margin": 0.7, "all methods": {"on_each_member's_sign": {"agree": 7, "disagree": 0, "too_close_to_tell": 1}, "on_each_pair's_order": {"agree": 22, "disagree": 0, "too_close_to_tell": 6}}, "DD-r²SCAN against HSE06": {"on_each_member's_sign": {"agree": 7, "disagree": 0, "too_close_to_tell": 1}, "on_each_pair's_order": {"agree": 24, "disagree": 0, "too_close_to_tell": 4}, "mean_difference": -0.137, "mean_absolute_difference_as_percent_of_the_mean_size": 3.7, "mean_absolute_difference_in_changes_between_members_as_percent_of_their_mean_size": 9.2}, "r²SCAN against HSE06": {"on_each_member's_sign": {"agree": 5, "disagree": 0, "too_close_to_tell": 1}, "on_each_pair's_order": {"agree": 12, "disagree": 0, "too_close_to_tell": 3}, "mean_difference": -0.467, "mean_absolute_difference_as_percent_of_the_mean_size": 8.6, "mean_absolute_difference_in_changes_between_members_as_percent_of_their_mean_size": 19.5}, "HSEsol against HSE06": {"on_each_member's_sign": {"agree": 2, "disagree": 0}, "on_each_pair's_order": {"agree": 1, "disagree": 0}, "mean_difference": -0.65, "mean_absolute_difference_as_percent_of_the_mean_size": 7.2, "mean_absolute_difference_in_changes_between_members_as_percent_of_their_mean_size": 1.9}}}]}